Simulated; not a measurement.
{"material": "P-3m1 Er₂O₂Se(0001) on R-3m GeSb₂Te₄(0001)", "family": "junctions of semiconductors and insulators", "design": {"substrate": "GeSb2Te4", "film": "Er2O2Se", "fit": 1}, "method": "One abrupt interface between two stoichiometric slabs in vacuum, at 0 K, with the film strained to the substrate. Indices are on the axes of each space group's standard setting. Each crystal was relaxed beforehand in r²SCAN+rVV10 in VASP. The learned potential PET-MAD ranked its faces and endings, and with D3 chose the arrangement, and but for magnetic metals and some other magnets set the film's thinning and inner displacements and each slab's far face, which DFT holds as they are. r²SCAN+rVV10 in our DFT code (PAW, 480 eV, dipole correction) relaxed up to 6 Å on each side of the interface, and the same atoms of each slab alone, for up to three pairs of endings. The values are those of the pair with the highest work of separation less the cost of its two cuts, which is the potential's less what the bare slabs gain in DFT. Band edges are those of the unstrained bulk crystals in HSE06, plus any spin–orbit shift, lined up by the atoms' potentials in each slab's middle, and followed to the interface along any field there. The spin–orbit shifts of GeSb₂Te₄ are HSE06's own, on that build. They're how far the whole zone's edges move, against the mean potential, when the coupling is turned on. The spin–orbit shifts of Er₂O₂Se are from r²SCAN in VASP.", "check_against_measurements": {"summary": "The valence offsets were compared with published measurements on 103 pairs, whatever face was measured, and the conduction offsets on 40, many of them derived from measured gaps. They were 0.91 and 0.93 eV off (root mean square). Half of the valence offsets were within 0.38 eV, but 19 missed by over 1 eV, and the worst by 3.9 eV. Sorted afterwards, those with a face that is said to be made neutral by a partly filled plane, or with a warning of a field, did no better than predicting no change, and those with a gap of over 6 eV were about 1.2 eV off. The work and the dipole are unchecked. About a fifth of the library was added after this comparison: most of its magnets, ordered alloys and semimetals, every crystal of over 24 atoms, and those with Pr, Nd or a noble gas.", "properties": {"valence offset": {"bar": "missed, with a mean error in a change of 0.92 eV, against a bar of 0.35 and 1.76 for predicting no change", "least_change_taken_as_resolved": "0.95 eV"}, "conduction offset": {"bar": "missed, with a mean error in a change of 0.70 eV, against a bar of 0.35 and 1.42 for predicting no change", "least_change_taken_as_resolved": "0.95 eV"}}}, "known_limit": "Where our DFT code holds a lanthanide's 4f shell in the core, it uses pslibrary's PAW files with an added f projector. That projector was set by agreement with VASP, so a repeat in VASP isn't wholly independent. Our DFT code often warns that a k-mesh, which is shifted off Γ, lacks the crystal's symmetry. For 107 bulk crystals with that warning, the HSE06 gaps were within 0.1 eV of VASP's. Its effect on the slabs is untested.", "warnings": ["The 4f electrons of Er are held in the core, as for a trivalent atom, by pslibrary's PAW files with an added f projector that was set by agreement with VASP.", "GeSb₂Te₄ is a small ordered cell, which stands for a crystal whose mixed atoms are usually disordered. Its gap and band edges may differ from a random one's by a few tenths of an eV.", "Nothing tests how far the two crystals would react in time, or whether this interface could be grown. Other faces, endings or oxygen contents can give very different values."], "caution": "Some of these results are doubtful; see the notes after them.", "substrate": {"formula": "GeSb2Te4", "space_group": "R-3m", "lattice_lengths_A": [4.26, 4.26, 41.25], "face": "(0001)", "cells_in_the_ending": 1, "outer_planes_before_relaxing": "Te, Sb at 1.7 Å", "on_the_relaxed_bare_face": "each element's outermost atom lies at a depth of 0.0 Å for Te, 1.7 Å for Sb and 5.4 Å for Ge", "hse06_gap_eV": 0.12, "r2scan_rvv10_gap_without_spin_orbit_coupling_eV": 0.31, "spin_orbit_coupling_included": true, "bare_ionisation_energy_eV": 4.57, "bare_electron_affinity_eV": 4.44}, "film": {"formula": "Er2O2Se", "space_group": "P-3m1", "lattice_lengths_A": null, "face": "(0001)", "cells_in_the_ending": 1, "outer_planes_before_relaxing": "O, Er at 0.6 Å, Se at 2.5 Å", "on_the_relaxed_bare_face": "each element's outermost atom lies at a depth of 0.0 Å for O, 0.6 Å for Er and 2.6 Å for Se", "note": "The lattice lengths are the unstrained crystal's, and the bare levels the strained film's.", "hse06_gap_eV": 2.97, "r2scan_rvv10_gap_without_spin_orbit_coupling_eV": 2.5, "spin_orbit_coupling_included": true, "bare_ionisation_energy_eV": 4.87, "bare_electron_affinity_eV": 1.9}, "fit": null, "values": {"valence_offset_eV": -0.22, "conduction_offset_eV": 2.63, "work_of_separation_J_per_m2": 0.32, "shortest_distance_across_A": 3.24, "interface_dipole_eV": 0.09, "alignment": "straddling (type I), with the lower conduction edge in GeSb₂Te₄ and the higher valence edge in GeSb₂Te₄"}, "standard_errors": {}, "definitions": {"valence_offset_eV": "The film's valence edge less the substrate's.", "conduction_offset_eV": "The film's conduction edge less the substrate's.", "work_of_separation_J_per_m2": "The energy to part the interface into two relaxed slabs, with the film still strained.", "shortest_distance_across_A": "The shortest distance between an atom of the substrate and one of the film.", "interface_dipole_eV": "How far joining raises the film's levels against the substrate's, from where a common vacuum level puts them."}, "search": ["the learned potential PET-MAD, with D3's dispersion, relaxed 32 placings, and has a work of separation of 0.37 J/m² for this one", "GeSb₂Te₄ ends, before relaxing and in one cell of its face, in Te, Sb at 1.7 Å", "Er₂O₂Se ends, before relaxing and in one cell of its face, in O, Er at 0.6 Å, Se at 2.5 Å", "the potential has no spin, and was given Y in place of Er"], "other_endings": [], "bonding": "shortest distance across 3.24 Å (O–Te, the film's atom first); contacts within 1.17 times their covalent radii and 0.7 Å of both atoms' shortest: Er–Te 6.4 per nm² at 3.72–3.76 Å", "structure": {"cell_A": [[0.0, 7.378, 0.0], [-6.39, -3.689, 0.0], [0.0, 0.0, 60.48]], "symbols": "Te Sb Te Ge Te Sb Te Te Sb Te Ge Te Sb Te Te Sb Te Ge Te Sb Te Te Sb Te Ge Te Sb Te Te Sb Te Ge Te Sb Te Te Sb Te Ge Te Sb Te O Er Se Er O O Er Se Er O O Er Se Er O O Er Se Er O O Er Se Er O O Er Se Er O O Er Se Er O O Er Se Er O O Er Se Er O O Er Se Er O O Er Se Er O O Er Se Er O", "substrate_atoms": 42, "positions_from_the_learned_potential_A": [[-4.26, 2.46, 7.01], [-2.12, 1.23, 8.71], [-4.26, 0.0, 10.72], [-4.26, 2.46, 12.38], [-2.13, 1.23, 14.07], [-2.13, 3.69, 16.07], [-4.26, 2.46, 17.77], [-2.13, 1.23, 20.73], [-4.26, 0.0, 22.43], [-4.26, 2.46, 24.44], [-2.13, 1.23, 26.13], [-2.11, 3.65, 27.79], [-4.26, 2.46, 29.79], [-2.18, 1.16, 31.49], [-6.39, -1.23, 7.01], [-4.25, 4.92, 8.71], [-6.39, -3.69, 10.72], [-6.39, -1.23, 12.38], [-4.26, 4.92, 14.07], [-4.26, -0.0, 16.07], [-6.39, -1.23, 17.77], [-4.26, -2.46, 20.73], [-6.39, -3.69, 22.43], [-6.39, -1.23, 24.44], [-4.26, -2.46, 26.13], [-4.3, 0.0, 27.79], [-0.0, 2.46, 29.75], [-4.17, 4.92, 31.49], [-2.13, 6.15, 7.01], [-6.38, 1.23, 8.71], [-2.13, 3.69, 10.72], [-2.13, 6.15, 12.38], [-0.0, 4.92, 14.07], [-0.0, 7.38, 16.07], [-2.13, 6.15, 17.77], [-0.0, 4.92, 20.73], [-2.13, 3.69, 22.43], [-2.13, -1.23, 24.44], [-0.0, 4.92, 26.13], [-6.37, -3.65, 27.79], [-2.13, 6.15, 29.81], [-0.05, 4.99, 31.49], [-6.36, 2.51, 53.47], [-5.3, 0.66, 52.85], [-1.03, 4.35, 50.82], [-6.36, 2.51, 48.8], [-5.29, 0.66, 48.18], [-6.36, 2.51, 46.5], [-5.29, 0.66, 45.92], [-1.03, 4.35, 43.93], [-6.36, 2.51, 41.95], [-5.29, 0.66, 41.36], [-6.36, 2.51, 39.68], [-5.29, 0.66, 39.05], [-1.04, 4.36, 37.04], [-6.37, 2.48, 35.0], [-5.27, 0.63, 34.44], [-6.36, -1.18, 53.47], [-5.3, -3.02, 52.85], [-1.03, 0.67, 50.82], [-6.36, -1.18, 48.8], [-5.29, -3.03, 48.18], [-6.36, -1.18, 46.5], [-5.29, -3.03, 45.92], [-1.03, 0.66, 43.93], [-6.36, -1.18, 41.95], [-5.29, -3.03, 41.36], [-6.36, -1.18, 39.68], [-5.29, -3.03, 39.05], [-1.04, 0.65, 37.04], [-6.36, -1.18, 35.05], [-5.34, -3.04, 34.44], [-3.16, 4.35, 53.47], [-2.1, 2.51, 52.85], [-4.23, 2.51, 50.82], [-3.17, 4.35, 48.8], [-2.1, 2.51, 48.18], [-3.16, 4.35, 46.5], [-2.1, 2.51, 45.92], [-4.23, 2.51, 43.93], [-3.16, 4.35, 41.95], [-2.1, 2.51, 41.36], [-3.16, 4.35, 39.68], [-2.1, 2.51, 39.05], [-4.23, 2.51, 37.03], [-3.18, 4.36, 34.99], [-2.09, 2.55, 34.44], [-3.16, 0.66, 53.47], [-2.1, -1.18, 52.85], [-4.23, -1.18, 50.82], [-3.17, 0.66, 48.8], [-2.1, -1.18, 48.18], [-3.16, 0.66, 46.5], [-2.1, -1.18, 45.92], [-4.23, -1.18, 43.93], [-3.16, 0.66, 41.95], [-2.1, -1.18, 41.36], [-3.16, 0.66, 39.68], [-2.1, -1.18, 39.06], [-4.22, -1.18, 37.04], [-3.15, 0.67, 34.99], [-2.1, -1.18, 34.42]], "relaxed_positions_A": [[-4.26, 2.46, 7.01], [-2.12, 1.23, 8.71], [-4.26, 0.0, 10.72], [-4.26, 2.46, 12.38], [-2.13, 1.23, 14.07], [-2.13, 3.69, 16.07], [-4.26, 2.46, 17.77], [-2.13, 1.23, 20.73], [-4.26, 0.0, 22.43], [-4.26, 2.46, 24.44], [-2.13, 1.23, 26.13], [-2.12, 3.66, 27.8], [-4.26, 2.46, 29.82], [-2.15, 1.17, 31.5], [-6.39, -1.23, 7.01], [-4.25, 4.92, 8.71], [-6.39, -3.69, 10.72], [-6.39, -1.23, 12.38], [-4.26, 4.92, 14.07], [-4.26, 0.0, 16.07], [-6.39, -1.23, 17.77], [-4.26, -2.46, 20.73], [-6.39, -3.69, 22.43], [-6.39, -1.23, 24.44], [-4.26, -2.46, 26.13], [-4.3, 0.01, 27.8], [-0.0, 2.46, 29.76], [-4.2, 4.93, 31.5], [-2.13, 6.15, 7.01], [-6.38, 1.23, 8.71], [-2.13, 3.69, 10.72], [-2.13, 6.15, 12.38], [0.0, 4.92, 14.07], [0.0, 7.38, 16.07], [-2.13, 6.15, 17.77], [0.0, 4.92, 20.73], [-2.13, 3.69, 22.43], [-2.13, -1.23, 24.44], [0.0, 4.92, 26.13], [-6.37, -3.66, 27.8], [-2.13, 6.15, 29.83], [-0.04, 4.96, 31.51], [-6.36, 2.51, 53.39], [-5.3, 0.66, 52.77], [-1.04, 4.35, 50.75], [-6.36, 2.51, 48.73], [-5.3, 0.66, 48.11], [-6.36, 2.51, 46.42], [-5.3, 0.66, 45.84], [-1.04, 4.35, 43.85], [-6.36, 2.51, 41.87], [-5.3, 0.66, 41.29], [-6.36, 2.51, 39.6], [-5.3, 0.66, 39.02], [-1.04, 4.35, 37.04], [-6.37, 2.49, 35.06], [-5.28, 0.64, 34.49], [-6.36, -1.18, 53.39], [-5.3, -3.03, 52.77], [-1.04, 0.66, 50.75], [-6.36, -1.18, 48.73], [-5.3, -3.03, 48.11], [-6.36, -1.18, 46.42], [-5.3, -3.03, 45.84], [-1.04, 0.66, 43.85], [-6.36, -1.18, 41.87], [-5.3, -3.03, 41.29], [-6.36, -1.18, 39.6], [-5.3, -3.03, 39.02], [-1.04, 0.66, 37.04], [-6.36, -1.18, 35.09], [-5.33, -3.04, 34.49], [-3.17, 4.35, 53.39], [-2.1, 2.51, 52.77], [-4.23, 2.51, 50.75], [-3.17, 4.35, 48.73], [-2.1, 2.51, 48.11], [-3.17, 4.35, 46.42], [-2.1, 2.51, 45.84], [-4.23, 2.51, 43.85], [-3.17, 4.35, 41.87], [-2.1, 2.51, 41.29], [-3.17, 4.35, 39.6], [-2.1, 2.51, 39.02], [-4.23, 2.51, 37.04], [-3.18, 4.36, 35.06], [-2.09, 2.54, 34.49], [-3.17, 0.66, 53.39], [-2.1, -1.18, 52.77], [-4.23, -1.18, 50.75], [-3.17, 0.66, 48.73], [-2.1, -1.18, 48.11], [-3.17, 0.66, 46.42], [-2.1, -1.18, 45.84], [-4.23, -1.18, 43.85], [-3.17, 0.66, 41.87], [-2.1, -1.18, 41.29], [-3.17, 0.66, 39.6], [-2.1, -1.18, 39.02], [-4.23, -1.18, 37.04], [-3.15, 0.66, 35.05], [-2.1, -1.18, 34.47]], "largest_force_eV_per_A": 0.062}, "notes_on_the_results": {"warnings": ["Spin–orbit coupling may close or invert GeSb₂Te₄'s gap, so its edges may be out by a few tenths of an eV.", "The comparison with measurements had no search of the whole zone, and took every spin–orbit shift from r²SCAN, so it doesn't test how the edges of GeSb₂Te₄ are found here."], "why_null": "Values of lattice_lengths_A and fit that aren't known to be sound are left out."}, "run_times": ["structure search with the learned potential PET-MAD and D3 (102 atoms): 169 s on 16 vCPUs (AMD EPYC).", "r²SCAN+rVV10 potentials and edges of a bulk crystal in our DFT code, 2 runs (5 to 7 atoms): 4 to 18 s each on 16 vCPUs (AMD EPYC, Intel Xeon).", "HSE06 band edges of a bulk crystal in our DFT code (7 atoms): 31 s on 16 vCPUs (AMD EPYC).", "HSE06 band edges of a bulk crystal in our DFT code (5 atoms): 28 s on 16 vCPUs (AMD EPYC).", "r²SCAN+rVV10 relaxation of a slab in our DFT code, 3 runs (42 to 102 atoms): 52 to 1,196 s each on 16 vCPUs (AMD EPYC, Intel Xeon).", "r²SCAN+rVV10 single point of a slab in our DFT code, 3 runs (42 to 102 atoms): 41 to 437 s each on 16 vCPUs (AMD EPYC, Intel Xeon).", "HSE06 band edges of GeSb₂Te₄, at listed points and over the zone, in our DFT code (7 atoms): 35 s on 16 vCPUs (Intel Xeon).", "HSE06 band edges of GeSb₂Te₄ over the zone, without and with spin–orbit coupling, each started from r²SCAN, in our DFT code (7 atoms): 131 s on 16 vCPUs (Intel Xeon).", "HSE06 band edges of Er₂O₂Se, at listed points and over the zone, in our DFT code (5 atoms): 11 s on 16 vCPUs (AMD EPYC)."]}